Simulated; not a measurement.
{"material": "Pa-3 CoS₂(100) on Cmc2₁ Cs₂Se₃(010)", "family": "metals on semiconductors and insulators", "design": {"substrate": "Cs2Se3", "film": "CoS2", "fit": 1}, "method": "One abrupt interface between two stoichiometric slabs in vacuum, at 0 K, with the film strained to the substrate. Indices are on the axes of each space group's standard setting. Each crystal was relaxed beforehand in r²SCAN+rVV10 in VASP. The learned potential PET-MAD ranked its faces and endings, and with D3 chose the arrangement, and but for magnetic metals and some other magnets set the film's thinning and inner displacements and each slab's far face, which DFT holds as they are. r²SCAN+rVV10 in our DFT code (PAW, 480 eV, dipole correction) relaxed up to 6 Å on each side of the interface, and the same atoms of each slab alone, for up to three pairs of endings. The values are those of the pair with the highest work of separation less the cost of its two cuts, which is the potential's less what the bare slabs gain in DFT. Band edges are those of the unstrained bulk crystals in HSE06, plus any spin–orbit shift from r²SCAN in VASP, lined up by the atoms' potentials in each slab's middle, and followed to the interface along any field there.", "check_against_measurements": {"summary": "The barriers were compared with published measurements on 249 pairs, whatever face was measured and with a pair's two barriers related by its measured gap, and were 0.45 eV off for electrons and 0.53 for holes (root mean square), with the largest misses on wide gaps. Their differences between two substrates under one metal beat predicting none, though for electrons only narrowly without the gaps of over 5 eV, but those between two metals on one substrate didn't: they were 0.44 eV off against 0.38, though 70% of those measured at 0.2 eV or more had the right sign. The works were compared with those of 62 pairs, mostly from liquid drops on ceramics or glass and then raised by 28% (the median by which the solid metals' calculated surface energies exceed their liquids' measured surface tensions), and were 0.76 J/m² too high on average, most of all on nitrides, SiC and diamond, and their differences were worse than predicting none (1.04 against 0.54 J/m²). The dipole is unchecked. Where two metals' barriers were calculated to differ by 0.65 eV or more, the measured difference was typically a third of that, so a ranking of metals is the calculation's, and may not hold in real contacts. The 25 electron barriers that were calculated at 0.6 eV or less, with 1.5 eV or more for holes, were 0.5 eV too low on average. About a fifth of the library was added after this comparison: most of its magnets, ordered alloys and semimetals, every crystal of over 24 atoms, and those with Pr, Nd or a noble gas. Eleven electron barriers with those metals, seven of them Cr's, were then 0.77 eV off, or 0.43 without Cr on BN, which was 2.2 eV too low. Three more were stopped unfinished.", "properties": {"electron barrier": {"bar": "missed, with an error in a change of substrate of 0.63 eV, against a bar of 0.40 and 1.31 for predicting no change", "least_change_taken_as_resolved": "0.65 eV"}, "hole barrier": {"bar": "missed, with an error in a change of substrate of 0.80 eV, against a bar of 0.40 and 1.71 for predicting no change", "least_change_taken_as_resolved": "0.8 eV"}}, "failed": {"a barrier's change between two metals on one substrate": "an error of 0.44 eV, against a bar of 0.40 and 0.38 for predicting no change", "work of separation": "an error in a change of 1.04 J/m², against a bar of 0.45 and 0.54 for predicting no change"}}, "known_limit": "Against measurements of liquid metals on crystals with a gap, this method's works of separation did worse than predicting no change. They are those of ideal, clean faces, and can be many times the measured ones, above all on diamond, SiC and nitrides.", "warnings": ["r²SCAN often makes a magnetic metal's moments too large, as it may CoS₂'s.", "Nothing tests how far the two crystals would react in time, or whether this interface could be grown. Other faces, endings or oxygen contents can give very different values."], "substrate": {"formula": "Cs2Se3", "space_group": "Cmc2_1", "lattice_lengths_A": [7.955, 11.486, 8.168], "face": "(010)", "cells_in_the_ending": 1, "outer_planes_before_relaxing": "Cs₂, Se₂ at 1.1 Å, Se at 1.6 Å, Se at 2.4 Å", "on_the_relaxed_bare_face": "each element's outermost atom lies at a depth of 0.0 Å for Cs and 0.9 Å for Se", "hse06_gap_eV": 1.64, "r2scan_rvv10_gap_without_spin_orbit_coupling_eV": 1.02, "spin_orbit_coupling_included": true, "bare_ionisation_energy_eV": 3.48, "bare_electron_affinity_eV": 1.85}, "film": {"formula": "CoS2", "space_group": "Pa-3", "lattice_lengths_A": [5.504, 5.504, 5.504], "face": "(100)", "cells_in_the_ending": 1, "outer_planes_before_relaxing": "S₂, Co₂ at 0.6 Å, S₂ at 1.2 Å, S₂ at 2.8 Å", "on_the_relaxed_bare_face": "each element's outermost atom lies at a depth of 0.0 Å for S and 0.7 Å for Co", "note": "The lattice lengths are the unstrained crystal's, and the bare levels the strained film's.", "bare_work_function_eV": 5.02}, "fit": "2 cells of CoS₂(100) on 1 of Cs₂Se₃(010), with [01-1] along [100], in 65.0 Å² and 100 atoms; the film is strained by +4.9% and +2.2% in the plane and −3.9% along its normal", "values": {"electron_barrier_eV": 1.06, "hole_barrier_eV": 0.58, "work_of_separation_J_per_m2": 0.4, "shortest_distance_across_A": 3.47, "interface_dipole_eV": 2.12}, "standard_errors": {}, "definitions": {"electron_barrier_eV": "The substrate's conduction edge less the Fermi level.", "hole_barrier_eV": "The Fermi level less the substrate's valence edge.", "work_of_separation_J_per_m2": "The energy to part the interface into two relaxed slabs, with the film still strained.", "shortest_distance_across_A": "The shortest distance between an atom of the substrate and one of the film.", "interface_dipole_eV": "How far joining raises the film's levels against the substrate's, from where a common vacuum level puts them."}, "search": ["the learned potential PET-MAD, with D3's dispersion, relaxed 32 placings, and has a work of separation of 0.44 J/m² for this one", "Cs₂Se₃ ends, before relaxing and in one cell of its face, in Cs₂, Se₂ at 1.1 Å, Se at 1.6 Å, Se at 2.4 Å", "CoS₂ ends, before relaxing and in one cell of its face, in S₂, Co₂ at 0.6 Å, S₂ at 1.2 Å, S₂ at 2.8 Å", "the potential has no spin, and was given Ni in place of Co", "in the search, magnetic CoS₂ kept its bulk's structure throughout"], "other_endings": [], "bonding": "shortest distance across 3.47 Å (Co–Cs, the film's atom first); contacts within 1.17 times their covalent radii and 0.7 Å of both atoms' shortest: Co–Cs 4.6 per nm² at 3.47–4.13 Å, S–Cs 10.8 per nm² at 3.58–3.88 Å", "magnetism": ["bulk CoS₂ is ferromagnetic, with 1.0 µB on Co and 1.0 µB for each formula unit, which came lowest from 6 collinear starts in VASP's r²SCAN before it was relaxed, by 59 meV for each magnetic atom; longer and non-collinear orders weren't tried, and the real crystal's may differ", "in our DFT code's spheres, which differ from VASP's, its magnetic atoms nearest the interface have 1.2 to 1.3 µB on Co, against 1.1 to 1.2 µB on Co at the bare face; inside the slab they have 1.0 µB on Co", "with spins started as in the bulk, the joined cell has 20.0 µB, and its parts 20.0"], "moments_of_the_structures_atoms_bohr_magnetons": [-0.0, -0.0, 0.0, -0.0, 0.0, 0.0, -0.0, -0.0, 0.0, -0.0, 0.0, -0.0, -0.0, -0.0, 0.0, -0.0, -0.0, -0.0, -0.0, -0.0, -0.0, -0.0, -0.0, -0.0, -0.0, -0.0, -0.0, -0.0, -0.0, -0.0, -0.0, -0.0, -0.0, -0.0, -0.0, -0.08, -0.06, -0.06, 0.01, 0.01, -0.06, -0.06, 1.19, 1.2, -0.05, -0.05, 0.0, 0.0, 0.94, 0.92, -0.02, -0.02, -0.02, -0.02, 1.01, 1.04, -0.02, -0.02, -0.03, -0.03, 1.04, 1.03, -0.0, 0.0, -0.05, -0.06, 1.24, 1.16, -0.04, -0.04, -0.06, -0.06, 1.19, 1.2, -0.05, -0.05, 0.0, 0.0, 0.94, 0.92, -0.02, -0.02, -0.02, -0.02, 1.01, 1.05, -0.02, -0.02, -0.03, -0.03, 1.04, 1.03, -0.01, -0.0, -0.05, -0.06, 1.17, 1.26, -0.04, -0.04], "structure": {"cell_A": [[7.955, 0.0, 0.0], [0.0, 8.168, 0.0], [0.0, 0.0, 50.4]], "symbols": "Cs Cs Se Se Se Se Se Se Cs Cs Cs Cs Se Se Se Se Se Se Cs Cs Cs Cs Se Se Se Se Se Se Cs Cs Cs Cs Se Se Se Se Se Se Cs Cs S S Co Co S S S S Co Co S S S S Co Co S S S S Co Co S S S S Co Co S S S S Co Co S S S S Co Co S S S S Co Co S S S S Co Co S S S S Co Co S S", "substrate_atoms": 40, "positions_from_the_learned_potential_A": [[7.95, 8.02, 7.55], [3.97, 2.5, 7.63], [2.09, 5.37, 8.48], [5.86, 5.36, 8.49], [3.98, 6.75, 8.92], [7.95, 2.67, 9.82], [1.9, 1.3, 10.32], [6.05, 1.3, 10.31], [0.0, 6.38, 11.23], [3.97, 4.15, 11.43], [3.98, 0.03, 13.15], [0.0, 2.3, 13.4], [6.08, 5.37, 14.21], [1.88, 5.37, 14.21], [7.96, 6.75, 14.74], [3.98, 2.66, 15.6], [5.85, 1.29, 16.13], [2.1, 1.29, 16.13], [3.98, 6.39, 16.94], [0.0, 4.11, 17.18], [0.0, 0.03, 18.9], [3.98, 2.3, 19.14], [2.1, 5.37, 19.95], [5.85, 5.37, 19.95], [3.98, 6.75, 20.48], [7.96, 2.66, 21.34], [1.88, 1.29, 21.87], [6.08, 1.29, 21.87], [0.0, 6.39, 22.68], [3.98, 4.11, 22.92], [3.91, 0.03, 24.68], [0.03, 2.29, 24.9], [6.05, 5.38, 25.66], [1.88, 5.36, 25.76], [7.94, 6.71, 26.23], [3.9, 2.59, 27.21], [5.8, 1.25, 27.51], [2.07, 1.21, 27.69], [4.06, 6.47, 28.52], [7.85, 3.97, 28.62], [0.67, 3.4, 42.85], [5.52, 4.3, 42.85], [7.51, 1.36, 42.27], [7.51, 5.44, 42.27], [6.4, 7.48, 41.69], [1.55, 6.59, 41.69], [7.51, 4.55, 40.21], [4.41, 5.44, 40.21], [1.55, 7.48, 39.63], [5.52, 7.48, 39.63], [7.51, 6.34, 39.05], [2.66, 5.44, 39.05], [0.67, 3.4, 37.56], [5.52, 4.3, 37.56], [7.51, 1.36, 36.98], [7.51, 5.44, 36.98], [6.4, 7.48, 36.4], [1.55, 6.59, 36.4], [7.51, 4.55, 34.92], [4.41, 5.44, 34.92], [1.55, 7.48, 34.34], [5.52, 7.48, 34.34], [7.51, 6.34, 33.76], [2.66, 5.44, 33.76], [0.67, 3.4, 32.27], [5.52, 4.3, 32.27], [7.51, 1.36, 31.69], [7.51, 5.44, 31.69], [6.4, 7.48, 31.11], [1.55, 6.59, 31.11], [4.65, 7.48, 42.85], [1.55, 0.21, 42.85], [3.53, 5.44, 42.27], [3.53, 1.36, 42.27], [2.42, 3.4, 41.69], [5.52, 2.5, 41.69], [3.53, 0.46, 40.21], [0.43, 1.36, 40.21], [5.52, 3.4, 39.63], [1.55, 3.4, 39.63], [3.53, 2.25, 39.05], [6.64, 1.36, 39.05], [4.65, 7.48, 37.56], [1.55, 0.21, 37.56], [3.53, 5.44, 36.98], [3.53, 1.36, 36.98], [2.42, 3.4, 36.4], [5.52, 2.5, 36.4], [3.53, 0.46, 34.92], [0.43, 1.36, 34.92], [5.52, 3.4, 34.34], [1.55, 3.4, 34.34], [3.53, 2.25, 33.76], [6.64, 1.36, 33.76], [4.65, 7.48, 32.27], [1.55, 0.21, 32.27], [3.53, 5.44, 31.69], [3.53, 1.36, 31.69], [2.42, 3.4, 31.11], [5.52, 2.5, 31.11]], "relaxed_positions_A": [[7.95, 8.02, 7.55], [3.97, 2.5, 7.63], [2.09, 5.37, 8.48], [5.86, 5.36, 8.49], [3.98, 6.75, 8.92], [7.95, 2.67, 9.82], [1.9, 1.3, 10.32], [6.05, 1.3, 10.31], [0.0, 6.38, 11.23], [3.97, 4.15, 11.43], [3.98, 0.03, 13.15], [0.0, 2.3, 13.4], [6.08, 5.37, 14.21], [1.88, 5.37, 14.21], [7.96, 6.75, 14.74], [3.98, 2.66, 15.6], [5.85, 1.29, 16.13], [2.1, 1.29, 16.13], [3.98, 6.39, 16.94], [0.0, 4.11, 17.18], [0.0, 0.03, 18.9], [3.98, 2.3, 19.14], [2.1, 5.37, 19.95], [5.85, 5.37, 19.95], [3.98, 6.75, 20.48], [7.96, 2.66, 21.34], [1.88, 1.29, 21.87], [6.08, 1.29, 21.87], [0.0, 6.39, 22.68], [3.98, 4.11, 22.92], [3.92, 0.01, 24.64], [0.04, 2.29, 24.89], [6.05, 5.37, 25.65], [1.88, 5.36, 25.76], [7.93, 6.72, 26.23], [3.91, 2.57, 27.23], [5.8, 1.23, 27.52], [2.07, 1.21, 27.73], [4.06, 6.43, 28.5], [7.85, 4.01, 28.6], [0.65, 3.43, 42.94], [5.5, 4.32, 42.94], [7.49, 1.38, 42.36], [7.49, 5.47, 42.36], [6.38, 7.51, 41.78], [1.53, 6.61, 41.78], [7.49, 4.57, 40.3], [4.39, 5.47, 40.3], [1.53, 7.51, 39.72], [5.5, 7.51, 39.72], [7.49, 6.36, 39.14], [2.64, 5.47, 39.14], [0.65, 3.43, 37.65], [5.5, 4.32, 37.65], [7.49, 1.38, 37.07], [7.49, 5.47, 37.07], [6.38, 7.51, 36.49], [1.53, 6.61, 36.49], [7.49, 4.58, 34.97], [4.38, 5.47, 34.97], [1.53, 7.5, 34.37], [5.5, 7.5, 34.37], [7.5, 6.36, 33.83], [2.64, 5.45, 33.83], [0.7, 3.4, 32.15], [5.53, 4.26, 32.15], [7.45, 1.32, 31.71], [7.54, 5.51, 31.75], [6.47, 7.43, 31.04], [1.56, 6.51, 31.06], [4.63, 7.51, 42.94], [1.53, 0.24, 42.94], [3.52, 5.47, 42.36], [3.52, 1.38, 42.36], [2.4, 3.43, 41.78], [5.5, 2.53, 41.78], [3.52, 0.49, 40.3], [0.41, 1.38, 40.3], [5.5, 3.43, 39.72], [1.53, 3.43, 39.72], [3.52, 2.28, 39.14], [6.62, 1.38, 39.14], [4.63, 7.51, 37.65], [1.53, 0.24, 37.65], [3.52, 5.47, 37.07], [3.52, 1.38, 37.07], [2.4, 3.43, 36.49], [5.5, 2.53, 36.49], [3.52, 0.5, 34.96], [0.4, 1.39, 34.96], [5.51, 3.42, 34.37], [1.53, 3.42, 34.38], [3.53, 2.26, 33.8], [6.62, 1.36, 33.8], [4.67, 7.46, 32.14], [1.55, 0.2, 32.13], [3.48, 5.4, 31.76], [3.56, 1.42, 31.7], [2.5, 3.4, 31.04], [5.56, 2.45, 31.01]], "largest_force_eV_per_A": 0.061}, "run_times": ["structure search with the learned potential PET-MAD and D3 (100 atoms): 148 s on 16 vCPUs (Intel Xeon).", "r²SCAN+rVV10 potentials and edges of a bulk crystal in our DFT code (10 atoms): 11 s on 16 vCPUs (Intel Xeon).", "HSE06 band edges of a bulk crystal in our DFT code (10 atoms): 37 s on 16 vCPUs (Intel Xeon).", "r²SCAN+rVV10 relaxation of a slab in our DFT code, 3 runs (40 to 100 atoms): 38 to 572 s each on 16 vCPUs (AMD EPYC, Intel Xeon).", "r²SCAN+rVV10 single point of a slab in our DFT code (100 atoms): 476 s on 60 vCPUs (Intel Xeon).", "r²SCAN+rVV10 single point of a slab in our DFT code, 2 runs (40 to 60 atoms): 45 to 127 s each on 16 vCPUs (AMD EPYC, Intel Xeon)."]}